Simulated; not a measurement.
{"material": "Pm-3n Nb₃Sn(110) on Ima2 Ca₂Ga₂O₅(010)", "family": "metals on semiconductors and insulators", "design": {"substrate": "Ca2Ga2O5", "film": "Nb3Sn", "fit": 1}, "method": "One abrupt interface between two stoichiometric slabs in vacuum, at 0 K, with the film strained to the substrate. Indices are on the axes of each space group's standard setting. Each crystal was relaxed beforehand in r²SCAN+rVV10 in VASP. The learned potential PET-MAD ranked its faces and endings, and with D3 chose the arrangement, and but for magnetic metals and some other magnets set the film's thinning and inner displacements and each slab's far face, which DFT holds as they are. r²SCAN+rVV10 in our DFT code (PAW, 480 eV, dipole correction) relaxed up to 6 Å on each side of the interface, and the same atoms of each slab alone, for up to three pairs of endings. The values are those of the pair with the highest work of separation less the cost of its two cuts, which is the potential's less what the bare slabs gain in DFT. Band edges are those of the unstrained bulk crystals in HSE06, plus any spin–orbit shift from r²SCAN in VASP, lined up by the atoms' potentials in each slab's middle, and followed to the interface along any field there.", "check_against_measurements": {"summary": "The barriers were compared with published measurements on 249 pairs, whatever face was measured and with a pair's two barriers related by its measured gap, and were 0.45 eV off for electrons and 0.53 for holes (root mean square), with the largest misses on wide gaps. Their differences between two substrates under one metal beat predicting none, though for electrons only narrowly without the gaps of over 5 eV, but those between two metals on one substrate didn't: they were 0.44 eV off against 0.38, though 70% of those measured at 0.2 eV or more had the right sign. The works were compared with those of 62 pairs, mostly from liquid drops on ceramics or glass and then raised by 28% (the median by which the solid metals' calculated surface energies exceed their liquids' measured surface tensions), and were 0.76 J/m² too high on average, most of all on nitrides, SiC and diamond, and their differences were worse than predicting none (1.04 against 0.54 J/m²). The dipole is unchecked. Where two metals' barriers were calculated to differ by 0.65 eV or more, the measured difference was typically a third of that, so a ranking of metals is the calculation's, and may not hold in real contacts. The 25 electron barriers that were calculated at 0.6 eV or less, with 1.5 eV or more for holes, were 0.5 eV too low on average. About a fifth of the library was added after this comparison: most of its magnets, ordered alloys and semimetals, every crystal of over 24 atoms, and those with Pr, Nd or a noble gas. Eleven electron barriers with those metals, seven of them Cr's, were then 0.77 eV off, or 0.43 without Cr on BN, which was 2.2 eV too low. Three more were stopped unfinished.", "properties": {"electron barrier": {"bar": "missed, with an error in a change of substrate of 0.63 eV, against a bar of 0.40 and 1.31 for predicting no change", "least_change_taken_as_resolved": "0.65 eV"}, "hole barrier": {"bar": "missed, with an error in a change of substrate of 0.80 eV, against a bar of 0.40 and 1.71 for predicting no change", "least_change_taken_as_resolved": "0.8 eV"}}, "failed": {"a barrier's change between two metals on one substrate": "an error of 0.44 eV, against a bar of 0.40 and 0.38 for predicting no change", "work of separation": "an error in a change of 1.04 J/m², against a bar of 0.45 and 0.54 for predicting no change"}}, "known_limit": "Against measurements of liquid metals on crystals with a gap, this method's works of separation did worse than predicting no change. They are those of ideal, clean faces, and can be many times the measured ones, above all on diamond, SiC and nitrides. Our DFT code often warns that a k-mesh, which is shifted off Γ, lacks the crystal's symmetry. For 107 bulk crystals with that warning, the HSE06 gaps were within 0.1 eV of VASP's. Its effect on the slabs is untested.", "warnings": ["Nothing tests how far the two crystals would react in time, or whether this interface could be grown. Other faces, endings or oxygen contents can give very different values."], "caution": "Some of these results are doubtful; see the notes after them.", "substrate": {"formula": "Ca2Ga2O5", "space_group": "Ima2", "lattice_lengths_A": [14.574, 5.57, 5.346], "face": "(010)", "cells_in_the_ending": 1, "outer_planes_before_relaxing": "O₂, GaO₃ at 1.0 Å, Ca₄Ga₂ at 1.4 Å, GaO₃ at 1.9 Å (the cut goes through a plane of O₄, and leaves it partly filled, with O₂)", "on_the_relaxed_bare_face": "each element's outermost atom lies at a depth of 0.0 Å for O, 0.8 Å for Ca and 0.9 Å for Ga", "hse06_gap_eV": 4.0, "r2scan_rvv10_gap_without_spin_orbit_coupling_eV": 2.94, "spin_orbit_coupling_included": true, "bare_ionisation_energy_eV": 7.28, "bare_electron_affinity_eV": 3.28}, "film": {"formula": "Nb3Sn", "space_group": "Pm-3n", "lattice_lengths_A": [5.291, 5.291, 5.291], "face": "(110)", "cells_in_the_ending": 1, "outer_planes_before_relaxing": "Nb₂, Nb₂ at 0.9 Å, Nb₂ at 1.9 Å, Sn₂ at 2.8 Å", "on_the_relaxed_bare_face": "each element's outermost atom lies at a depth of 0.0 Å for Nb and 2.7 Å for Sn", "note": "The lattice lengths are the unstrained crystal's, and the bare levels the strained film's.", "bare_work_function_eV": 3.74}, "fit": "2 cells of Nb₃Sn(110) on 1 of Ca₂Ga₂O₅(010), with [001] along [001], in 77.9 Å² and 190 atoms; the film is strained by +1.0% and −2.6% in the plane and +1.1% along its normal", "values": {"electron_barrier_eV": 1.1, "hole_barrier_eV": 2.91, "work_of_separation_J_per_m2": 3.16, "shortest_distance_across_A": 1.86, "interface_dipole_eV": -0.63}, "standard_errors": {"work_of_separation_J_per_m2": 0.08, "electron_barrier_eV": 0.4, "hole_barrier_eV": 0.4, "interface_dipole_eV": 0.4, "shortest_distance_across_A": 0.02}, "definitions": {"electron_barrier_eV": "The substrate's conduction edge less the Fermi level.", "hole_barrier_eV": "The Fermi level less the substrate's valence edge.", "work_of_separation_J_per_m2": "The energy to part the interface into two relaxed slabs, with the film still strained.", "shortest_distance_across_A": "The shortest distance between an atom of the substrate and one of the film.", "interface_dipole_eV": "How far joining raises the film's levels against the substrate's, from where a common vacuum level puts them.", "standard_errors": "Rough allowances for tied endings, a field in a slab, charge in r²SCAN's bands or a semimetal's gap on the k-mesh. They aren't statistical, and leave out the method's own error."}, "search": ["the learned potential PET-MAD, with D3's dispersion, relaxed 80 placings of 9 pairs of endings, and has a work of separation of 3.22 J/m² for this one", "Ca₂Ga₂O₅ ends, before relaxing and in one cell of its face, in O₂, GaO₃ at 1.0 Å, Ca₄Ga₂ at 1.4 Å, GaO₃ at 1.9 Å (the cut goes through a plane of O₄, and leaves it partly filled, with O₂)", "Nb₃Sn ends, before relaxing and in one cell of its face, in Nb₂, Nb₂ at 0.9 Å, Nb₂ at 1.9 Å, Sn₂ at 2.8 Å"], "other_endings": ["in the same DFT with Ca₂Ga₂O₅ ending in another arrangement of the same planes, which ranks 0.15 J/m² behind: electron barrier 0.48 eV, hole barrier 3.53 eV, dipole −0.01 eV and work of separation 3.05 J/m², with a bare ionisation energy of 7.28 eV for Ca₂Ga₂O₅ and Nb–O nearest across (its joined cell's furthest atom, of O, moved 2.05 Å; less sure, for a rearranged joined cell, a rearranged bare slab and the start of a reaction or of mixing)", "in the same DFT with Ca₂Ga₂O₅ ending in O₂, GaO₃ at 0.9 Å, Ca₄Ga₂ at 1.4 Å, GaO₃ at 1.8 Å (the cut goes through a plane of O₄, and leaves it partly filled, with O₂), which ranks 0.15 J/m² behind: electron barrier 0.30 eV, hole barrier 3.70 eV, dipole +0.18 eV and work of separation 3.00 J/m², with a bare ionisation energy of 7.27 eV for Ca₂Ga₂O₅ and Nb–O nearest across (its joined cell's furthest atom, of O, moved 1.86 Å; less sure, for charge in r²SCAN's own bands, a rearranged joined cell and the start of a reaction or of mixing)", "another pair of endings ties with the first, in this ranking or in the potential's alone, so its values could have come first"], "bonding": "shortest distance across 1.86 Å (Nb–O, the film's atom first); contacts within 1.17 times their covalent radii and 0.7 Å of both atoms' shortest: Nb–O 14.1 per nm² at 1.86–2.54 Å, Nb–Ga 5.1 per nm² at 2.60–2.81 Å", "structure": {"cell_A": [[5.346, 0.0, 0.0], [0.0, 14.574, 0.0], [0.0, 0.0, 48.0]], "symbols": "O O O O O Ga Ca Ca Ga Ga Ca Ca Ga O O O O O O O O O O Ga Ca Ca Ga Ga Ca Ca Ga O O O O O O O O O O Ga Ca Ca Ga Ga Ca Ca Ga O O O O O O O O O O Ga Ca Ca Ga Ga Ca Ca Ga O O O O O O O O O O Ga Ca Ca Ga Ga Ca Ca Ga O O O O O O O O O O Ga Ca Ca Ga Ga Ca Ca Ga O O O O O O O O O O Ga Ca Ca Ga Ga Ca Ca Ga O O O O O Sn Sn Nb Nb Nb Nb Nb Nb Sn Sn Nb Nb Nb Nb Nb Nb Sn Sn Nb Nb Nb Nb Nb Nb Sn Sn Nb Nb Nb Nb Nb Nb Sn Sn Nb Nb Nb Nb Nb Nb Sn Sn Nb Nb Nb Nb Nb Nb Sn Sn Nb Nb Nb Nb Nb Nb Sn Sn Nb Nb Nb Nb Nb Nb", "substrate_atoms": 126, "positions_from_the_learned_potential_A": [[4.32, 14.5, 6.95], [0.97, 7.35, 7.01], [0.66, 10.9, 7.33], [2.6, 2.13, 7.56], [2.97, 5.31, 7.65], [2.34, 10.75, 7.83], [0.23, 1.57, 7.8], [5.22, 5.73, 7.98], [3.0, 0.34, 8.09], [2.43, 7.14, 8.09], [5.27, 12.84, 8.13], [5.25, 8.95, 8.13], [2.47, 3.73, 8.41], [3.18, 12.1, 8.58], [2.94, 9.09, 8.23], [0.59, 3.69, 8.72], [1.45, 6.93, 9.66], [1.44, 0.03, 9.07], [4.08, 0.37, 9.64], [4.08, 7.09, 9.44], [3.3, 3.6, 10.1], [0.28, 9.37, 10.41], [0.26, 12.56, 10.48], [5.17, 3.61, 10.44], [2.69, 8.8, 10.66], [2.7, 12.98, 10.6], [0.06, 7.27, 10.86], [0.08, 14.54, 10.87], [2.76, 5.68, 11.04], [2.68, 1.59, 11.05], [5.18, 10.94, 11.23], [0.13, 5.17, 11.3], [0.34, 2.03, 11.21], [3.31, 10.91, 11.55], [4.08, 14.36, 12.22], [4.08, 7.5, 12.22], [1.4, 7.5, 12.27], [1.4, 14.36, 12.27], [0.63, 10.93, 12.95], [2.92, 2.05, 13.25], [2.92, 5.24, 13.25], [2.5, 10.93, 13.25], [0.02, 1.56, 13.49], [0.02, 5.73, 13.49], [2.75, 0.0, 13.64], [2.75, 7.29, 13.64], [0.02, 13.01, 13.79], [0.02, 8.85, 13.79], [2.5, 3.64, 14.03], [2.92, 12.52, 14.03], [2.92, 9.34, 14.03], [0.63, 3.64, 14.33], [1.4, 7.07, 15.01], [1.4, 0.21, 15.01], [4.08, 0.21, 15.06], [4.08, 7.07, 15.06], [3.3, 3.64, 15.74], [0.25, 9.34, 16.03], [0.25, 12.52, 16.03], [5.18, 3.64, 16.04], [2.69, 8.85, 16.28], [2.69, 13.01, 16.28], [0.08, 7.29, 16.43], [0.08, 0.0, 16.43], [2.69, 5.73, 16.57], [2.69, 1.56, 16.57], [5.18, 10.93, 16.82], [0.25, 5.24, 16.82], [0.25, 2.05, 16.82], [3.3, 10.93, 17.11], [4.08, 14.36, 17.79], [4.08, 7.5, 17.79], [1.4, 7.5, 17.84], [1.4, 14.36, 17.84], [0.63, 10.93, 18.52], [2.92, 2.05, 18.82], [2.92, 5.24, 18.82], [2.5, 10.93, 18.82], [0.02, 1.56, 19.06], [0.02, 5.73, 19.06], [2.75, 0.0, 19.21], [2.75, 7.29, 19.21], [0.02, 13.01, 19.36], [0.02, 8.85, 19.36], [2.5, 3.64, 19.6], [2.92, 12.52, 19.6], [2.92, 9.34, 19.6], [0.63, 3.64, 19.9], [1.51, 6.99, 20.74], [1.44, 0.21, 20.62], [4.06, 0.2, 20.64], [4.17, 7.11, 20.52], [3.27, 3.69, 21.36], [0.31, 9.36, 21.72], [0.26, 12.62, 21.6], [5.14, 3.65, 21.56], [2.71, 8.7, 21.84], [2.68, 13.05, 21.82], [0.05, 6.99, 21.93], [0.07, 0.03, 21.97], [2.62, 5.58, 22.68], [2.67, 1.59, 22.15], [5.26, 11.02, 22.28], [0.3, 5.12, 22.51], [0.2, 2.02, 22.25], [3.4, 10.93, 22.71], [4.04, 14.42, 23.4], [4.11, 7.24, 23.24], [1.47, 7.51, 23.7], [1.38, 14.33, 23.52], [0.78, 11.07, 24.03], [2.53, 2.06, 24.44], [2.44, 5.21, 25.01], [2.56, 10.83, 24.36], [0.08, 1.72, 24.41], [5.34, 5.79, 24.78], [2.74, 0.18, 24.9], [2.06, 7.88, 25.55], [5.27, 13.08, 24.83], [5.17, 8.93, 24.14], [2.47, 2.46, 26.33], [3.56, 11.8, 25.58], [3.25, 9.33, 25.17], [5.14, 3.68, 25.32], [0.48, 13.43, 27.0], [4.46, 6.29, 27.06], [4.99, 6.01, 41.05], [2.31, 2.38, 41.05], [2.32, 14.11, 40.15], [4.98, 1.57, 40.14], [0.98, 4.19, 39.16], [3.65, 4.19, 39.16], [2.31, 1.41, 38.29], [4.99, 14.26, 38.28], [4.99, 2.37, 37.3], [2.32, 6.01, 37.3], [2.32, 3.25, 36.39], [4.99, 5.14, 36.39], [0.98, 0.55, 35.43], [3.65, 0.55, 35.43], [2.32, 5.13, 34.5], [4.99, 3.26, 34.5], [4.99, 6.01, 33.54], [2.32, 2.37, 33.54], [2.32, 14.19, 32.59], [4.99, 1.48, 32.59], [1.0, 4.2, 31.69], [3.67, 4.18, 31.67], [2.35, 1.48, 30.71], [5.04, 14.14, 30.67], [5.01, 2.35, 29.85], [2.28, 6.0, 29.84], [2.37, 3.35, 28.76], [5.05, 5.08, 28.77], [1.04, 0.63, 27.97], [3.67, 0.47, 27.78], [2.63, 5.35, 26.85], [5.1, 3.12, 27.1], [4.99, 13.3, 41.05], [2.31, 9.66, 41.05], [2.32, 6.82, 40.15], [4.98, 8.86, 40.14], [0.98, 11.48, 39.16], [3.65, 11.48, 39.16], [2.31, 8.7, 38.29], [4.99, 6.97, 38.28], [4.99, 9.66, 37.3], [2.32, 13.29, 37.3], [2.32, 10.53, 36.39], [4.99, 12.42, 36.39], [0.98, 7.83, 35.43], [3.65, 7.83, 35.43], [2.32, 12.41, 34.5], [4.99, 10.54, 34.5], [4.99, 13.3, 33.54], [2.32, 9.66, 33.54], [2.32, 6.9, 32.59], [4.99, 8.77, 32.59], [0.97, 11.48, 31.65], [3.65, 11.47, 31.66], [2.28, 8.77, 30.7], [4.95, 6.88, 30.73], [4.98, 9.66, 29.8], [2.39, 13.3, 29.83], [2.25, 10.61, 28.74], [5.01, 12.35, 28.63], [0.84, 7.7, 27.87], [3.53, 7.9, 28.07], [2.39, 12.65, 27.01], [4.35, 10.27, 27.0]], "relaxed_positions_A": [[4.32, 14.5, 6.95], [0.97, 7.35, 7.01], [0.66, 10.9, 7.33], [2.6, 2.13, 7.56], [2.97, 5.31, 7.65], [2.34, 10.75, 7.83], [0.23, 1.57, 7.8], [5.22, 5.73, 7.98], [3.0, 0.34, 8.09], [2.43, 7.14, 8.09], [5.27, 12.84, 8.13], [5.25, 8.95, 8.13], [2.47, 3.73, 8.41], [3.18, 12.1, 8.58], [2.94, 9.09, 8.23], [0.59, 3.69, 8.72], [1.45, 6.93, 9.66], [1.44, 0.03, 9.07], [4.08, 0.37, 9.64], [4.08, 7.09, 9.44], [3.3, 3.6, 10.1], [0.28, 9.37, 10.41], [0.26, 12.56, 10.48], [5.17, 3.61, 10.44], [2.69, 8.8, 10.66], [2.7, 12.98, 10.6], [0.06, 7.27, 10.86], [0.08, 14.54, 10.87], [2.76, 5.68, 11.04], [2.68, 1.59, 11.05], [5.18, 10.94, 11.23], [0.13, 5.17, 11.3], [0.34, 2.03, 11.21], [3.31, 10.91, 11.55], [4.08, 14.36, 12.22], [4.08, 7.5, 12.22], [1.4, 7.5, 12.27], [1.4, 14.36, 12.27], [0.63, 10.93, 12.95], [2.92, 2.05, 13.25], [2.92, 5.24, 13.25], [2.5, 10.93, 13.25], [0.02, 1.56, 13.49], [0.02, 5.73, 13.49], [2.75, 0.0, 13.64], [2.75, 7.29, 13.64], [0.02, 13.01, 13.79], [0.02, 8.85, 13.79], [2.5, 3.64, 14.03], [2.92, 12.52, 14.03], [2.92, 9.34, 14.03], [0.63, 3.64, 14.33], [1.4, 7.07, 15.01], [1.4, 0.21, 15.01], [4.08, 0.21, 15.06], [4.08, 7.07, 15.06], [3.3, 3.64, 15.74], [0.25, 9.34, 16.03], [0.25, 12.52, 16.03], [5.18, 3.64, 16.04], [2.69, 8.85, 16.28], [2.69, 13.01, 16.28], [0.08, 7.29, 16.43], [0.08, 0.0, 16.43], [2.69, 5.73, 16.57], [2.69, 1.56, 16.57], [5.18, 10.93, 16.82], [0.25, 5.24, 16.82], [0.25, 2.05, 16.82], [3.3, 10.93, 17.11], [4.08, 14.36, 17.79], [4.08, 7.5, 17.79], [1.4, 7.5, 17.84], [1.4, 14.36, 17.84], [0.63, 10.93, 18.52], [2.92, 2.05, 18.82], [2.92, 5.24, 18.82], [2.5, 10.93, 18.82], [0.02, 1.56, 19.06], [0.02, 5.73, 19.06], [2.75, 0.0, 19.21], [2.75, 7.29, 19.21], [0.02, 13.01, 19.36], [0.02, 8.85, 19.36], [2.5, 3.64, 19.6], [2.92, 12.52, 19.6], [2.92, 9.34, 19.6], [0.63, 3.64, 19.9], [1.51, 7.05, 20.74], [1.44, 0.27, 20.58], [4.08, 0.2, 20.63], [4.17, 7.05, 20.48], [3.27, 3.66, 21.34], [0.17, 9.31, 21.67], [0.34, 12.59, 21.5], [5.14, 3.63, 21.55], [2.63, 8.86, 22.02], [2.69, 13.02, 21.81], [0.03, 7.1, 21.93], [0.12, -0.02, 21.93], [2.61, 5.66, 22.51], [2.75, 1.56, 22.19], [5.17, 11.02, 22.22], [0.27, 5.13, 22.44], [0.2, 2.01, 22.27], [3.37, 11.1, 22.71], [4.2, 14.26, 23.36], [4.04, 7.27, 23.2], [1.29, 7.34, 23.69], [1.48, 14.42, 23.43], [0.72, 11.0, 23.82], [2.99, 1.82, 24.55], [2.9, 5.19, 24.96], [2.5, 11.11, 24.52], [0.15, 1.61, 24.4], [5.28, 5.68, 24.64], [2.92, -0.13, 24.79], [2.18, 7.84, 25.35], [5.57, 12.95, 24.78], [5.07, 8.99, 24.22], [3.03, 2.32, 26.37], [4.32, 11.46, 25.88], [2.89, 9.31, 24.51], [5.67, 3.6, 25.33], [0.87, 13.44, 27.08], [4.74, 6.08, 26.99], [5.61, 5.94, 41.11], [2.93, 2.31, 41.12], [2.94, 14.04, 40.21], [5.6, 1.5, 40.21], [1.6, 4.12, 39.22], [4.27, 4.12, 39.22], [2.93, 1.34, 38.35], [5.61, 14.19, 38.35], [5.61, 2.3, 37.36], [2.94, 5.94, 37.36], [2.93, 3.17, 36.45], [5.61, 5.06, 36.45], [1.6, 0.48, 35.5], [4.27, 0.48, 35.5], [2.93, 5.05, 34.56], [5.61, 3.18, 34.56], [5.61, 5.94, 33.61], [2.94, 2.3, 33.61], [2.94, 14.12, 32.65], [5.61, 1.41, 32.65], [1.61, 4.13, 31.74], [4.27, 4.12, 31.7], [2.95, 1.38, 30.75], [5.64, 14.07, 30.74], [5.6, 2.3, 29.88], [2.87, 5.94, 29.86], [2.92, 3.26, 28.79], [5.57, 5.04, 28.73], [1.64, 0.52, 28.02], [4.32, 0.35, 27.9], [2.93, 5.3, 26.82], [5.71, 3.02, 27.1], [5.61, 13.23, 41.11], [2.93, 9.59, 41.12], [2.94, 6.75, 40.21], [5.6, 8.79, 40.21], [1.6, 11.41, 39.22], [4.27, 11.41, 39.22], [2.93, 8.63, 38.35], [5.61, 6.9, 38.35], [5.61, 9.59, 37.36], [2.94, 13.22, 37.36], [2.93, 10.46, 36.45], [5.61, 12.35, 36.45], [1.6, 7.76, 35.5], [4.27, 7.76, 35.5], [2.93, 12.34, 34.56], [5.61, 10.47, 34.56], [5.61, 13.23, 33.61], [2.94, 9.58, 33.61], [2.94, 6.83, 32.65], [5.61, 8.69, 32.65], [1.6, 11.41, 31.73], [4.27, 11.4, 31.76], [2.92, 8.71, 30.79], [5.56, 6.79, 30.73], [5.59, 9.58, 29.91], [3.0, 13.17, 29.85], [2.88, 10.45, 28.8], [5.68, 12.26, 28.79], [1.64, 7.81, 27.98], [4.3, 7.81, 28.02], [2.84, 12.48, 26.87], [5.28, 10.36, 27.18]], "largest_force_eV_per_A": 0.051}, "notes_on_the_results": {"warnings": ["Ca₂Ga₂O₅'s bare levels, and so the dipole, are those of its partly filled plane, and may be far from a real surface's. So may the line-up, where the crystals hardly bond.", "The joined cell has rearranged, moving an atom of O in Ca₂Ga₂O₅ by 1.9 Å, and another search could end elsewhere.", "The crystals have begun to react or mix, and the values include that. These atoms have lost at least half of their shortest bonds to their own crystal, and are bonded to the other: 4 O of Ca₂Ga₂O₅ (from Ga to Nb) and 2 Ga of Ca₂Ga₂O₅ (from O to Nb)."]}, "run_times": ["structure search with the learned potential PET-MAD and D3 (190 atoms): 1,379 s on 16 vCPUs (AMD EPYC).", "r²SCAN+rVV10 potentials and edges of a bulk crystal in our DFT code (18 atoms): 12 s on 16 vCPUs (AMD EPYC).", "HSE06 band edges of a bulk crystal in our DFT code (18 atoms): 12 s on 60 vCPUs (AMD EPYC).", "r²SCAN+rVV10 relaxation of a slab in our DFT code, 8 runs (64 to 190 atoms): 145 to 3,524 s each on 16 vCPUs (AMD EPYC).", "r²SCAN+rVV10 single point of a slab in our DFT code, 7 runs (64 to 190 atoms): 61 to 630 s each on 16 vCPUs (AMD EPYC)."]}